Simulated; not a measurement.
{"formula": "BaSrGeO4", "space_group": "P2_12_12_1", "property": "dielectric response", "method": {"name": "r²SCAN perturbation theory, at 0 K", "program": "dft", "known_error": "In our tests against measurements, in r²SCAN, electronic permittivities of main-group and closed-shell compounds were typically 4% too high (65 crystals), and static ones under 20 were 4% off (85, mostly measured at room temperature)."}, "notes": ["The indices and the reflectance, at normal incidence, hold well below the gap and above the vibrations, and the polarisability is by Clausius and Mossotti's relation. A single permittivity is a mean over directions, and the single index and the reflectance follow from the mean electronic permittivity. The principal indices are listed lowest first, and the birefringence is their spread.", "Tensors have x along a and y in the plane of a and b, and a Born tensor is that of the atom at its site's listed position, with a row for each direction of the field. An element's sites are numbered in the structure's order.", "The listed frequencies are harmonic, at Γ and transverse, with each degenerate set given once. Stability away from Γ wasn't calculated.", "The static permittivity is for a cell that keeps its shape, so it leaves out any part from a piezoelectric strain.", "The remaining notes are on the crystal's structure and ground state.", "The gap in r²SCAN is typically 20 to 30% too narrow, by our tests."], "values": {"static_permittivity": 15.6, "electronic_permittivity": 3.39, "ionic_permittivity": 12.3, "refractive_index": 1.84, "principal_refractive_indices": [1.828, 1.829, 1.865], "birefringence": 0.037, "reflectance_below_the_gap": 0.088, "electronic_polarisability_Å3_per_formula_unit": 11.6, "static_permittivity_tensor": [[16.9, 0, 0], [0, 13.6, 0], [0, 0, 16.5]], "electronic_permittivity_tensor": [[3.34, 0, 0], [0, 3.48, 0], [0, 0, 3.35]], "born_charges_e": [{"site": "Ba", "mean": 2.71, "tensor": [[2.56, -0.03, 0.01], [-0.1, 3.04, 0.05], [-0.01, 0.11, 2.52]]}, {"site": "Sr", "mean": 2.57, "tensor": [[2.52, -0.04, 0.09], [0.06, 2.5, 0.02], [0.09, 0.11, 2.68]]}, {"site": "Ge", "mean": 2.93, "tensor": [[2.95, 0.06, -0.05], [0.08, 3.04, 0.1], [-0.05, 0.05, 2.8]]}, {"site": "O1", "mean": -2.08, "tensor": [[-1.88, 0.01, 0.07], [0, -2.02, 0.29], [0.04, 0.25, -2.32]]}, {"site": "O2", "mean": -2.04, "tensor": [[-1.59, -0.14, 0.12], [-0.13, -2.89, -0.1], [0.13, -0.1, -1.65]]}, {"site": "O3", "mean": -2.05, "tensor": [[-2.22, 0.27, 0.33], [0.26, -1.95, -0.19], [0.34, -0.11, -1.99]]}, {"site": "O4", "mean": -2.03, "tensor": [[-2.35, 0.13, -0.26], [0.06, -1.72, 0.07], [-0.24, -0.02, -2.04]]}], "infrared_active_frequencies_cm-1": [54, 67, 71, 76, 85, 88, 89, 92, 95, 105, 106, 113, 116, 123, 129, 132, 141, 145, 148, 155, 158, 159, 165, 166, 178, 179, 183, 192, 193, 194, 199, 203, 205, 273, 296, 304, 320, 326, 326, 336, 337, 348, 363, 383, 384, 398, 403, 406, 696, 707, 707, 710, 715, 723, 746, 756, 766, 773, 779, 781], "permittivity_that_each_adds": [0.28, 0.22, 0.5, 0.03, 0.0, 0.02, 0.63, 0.07, 1.93, 1.5, 0.05, 0.02, 0.02, 0.1, 0.02, 0.09, 0.07, 0.1, 0.25, 0.08, 0.05, 1.87, 0.48, 0.71, 0.59, 0.19, 0.05, 0.09, 0.21, 0.08, 0.06, 0.0, 0.05, 0.0, 0.0, 0.01, 0.16, 0.21, 0.11, 0.34, 0.17, 0.24, 0.0, 0.01, 0.01, 0.02, 0.03, 0.02, 0.08, 0.05, 0.15, 0.0, 0.05, 0.09, 0.03, 0.01, 0.05, 0.01, 0.01, 0.0], "other_optical_frequencies_cm-1": [54, 69, 77, 93, 112, 118, 122, 135, 140, 171, 180, 195, 271, 298, 329, 356, 390, 691, 709, 745, 768], "highest_polar_longitudinal_frequency_cm-1": 813}, "structure": {"cell": {"a": 5.917, "b": 7.406, "c": 10.024}, "sites": [["Ba", "4a", 0.0153, 0.0851, 0.419], ["Sr", "4a", 0.018, 0.2475, 0.7995], ["Ge", "4a", 0.0163, 0.5301, 0.4166], ["O", "4a", 0.0049, 0.4154, 0.5713], ["O", "4a", 0.0954, 0.7538, 0.4447], ["O", "4a", 0.2385, 0.4377, 0.3217], ["O", "4a", 0.2376, 0.9879, 0.169]], "relaxed_in": "r²SCAN", "starting_structure": "a guess, made by putting other elements into another crystal's structure, and relaxing or resizing it with learned potentials"}, "ground_state": {"method": "r²SCAN", "program": "dft", "energy_above_hull_meV_per_atom": 0, "magnetic_order": "none"}, "notes_on_the_results": {"notes": ["Of the 12.3 that the ions add to the mean permittivity, 1.93 comes from the vibration at 95 cm⁻¹ (kinetic energy 53% Ba, 26% O and 14% Ge), 1.87 from that at 159 cm⁻¹ (37% O, 30% Ge, 17% Ba and 15% Sr) and 1.50 from that at 105 cm⁻¹ (47% Ba, 19% O, 18% Ge and 15% Sr). The lowest vibration that adds 0.1 or more is at 54 cm⁻¹ (70% O and 24% Ba), and adds 0.28. The polar vibrations' mean frequency, weighted by what each adds and taken over inverse squares, is 116 cm⁻¹.", "The lowest optical vibration's kinetic energy is 70% O and 24% Ba, and the highest one's 94% O."]}, "run_times": {"this_property": ["r²SCAN DFPT Γ-point phonons, permittivity and Born charges with their ground state (28 atoms, 24 k-points, further k-points of its own for the field's response): 88 s on 16 vCPUs (AMD EPYC)."]}}